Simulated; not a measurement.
{"material": "Fm-3m NdSe(100) on I4/m Ba₂CaWO₆(110)", "family": "metals on semiconductors and insulators", "design": {"substrate": "Ba2CaWO6", "film": "NdSe", "fit": 1}, "method": "One abrupt interface between two stoichiometric slabs in vacuum, at 0 K, with the film strained to the substrate. Indices are on the axes of each space group's standard setting. Each crystal was relaxed beforehand in r²SCAN+rVV10 in VASP. The learned potential PET-MAD ranked its faces and endings, and with D3 chose the arrangement, and but for magnetic metals and some other magnets set the film's thinning and inner displacements and each slab's far face, which DFT holds as they are. r²SCAN+rVV10 in our DFT code (PAW, 480 eV, dipole correction) relaxed up to 6 Å on each side of the interface, and the same atoms of each slab alone, for up to three pairs of endings. The values are those of the pair with the highest work of separation less the cost of its two cuts, which is the potential's less what the bare slabs gain in DFT. Band edges are those of the unstrained bulk crystals in HSE06, plus any spin–orbit shift from r²SCAN in VASP, lined up by the atoms' potentials in each slab's middle, and followed to the interface along any field there.", "check_against_measurements": {"summary": "The barriers were compared with published measurements on 249 pairs, whatever face was measured and with a pair's two barriers related by its measured gap, and were 0.45 eV off for electrons and 0.53 for holes (root mean square), with the largest misses on wide gaps. Their differences between two substrates under one metal beat predicting none, though for electrons only narrowly without the gaps of over 5 eV, but those between two metals on one substrate didn't: they were 0.44 eV off against 0.38, though 70% of those measured at 0.2 eV or more had the right sign. The works were compared with those of 62 pairs, mostly from liquid drops on ceramics or glass and then raised by 28% (the median by which the solid metals' calculated surface energies exceed their liquids' measured surface tensions), and were 0.76 J/m² too high on average, most of all on nitrides, SiC and diamond, and their differences were worse than predicting none (1.04 against 0.54 J/m²). The dipole is unchecked. Where two metals' barriers were calculated to differ by 0.65 eV or more, the measured difference was typically a third of that, so a ranking of metals is the calculation's, and may not hold in real contacts. The 25 electron barriers that were calculated at 0.6 eV or less, with 1.5 eV or more for holes, were 0.5 eV too low on average. About a fifth of the library was added after this comparison: most of its magnets, ordered alloys and semimetals, every crystal of over 24 atoms, and those with Pr, Nd or a noble gas. Eleven electron barriers with those metals, seven of them Cr's, were then 0.77 eV off, or 0.43 without Cr on BN, which was 2.2 eV too low. Three more were stopped unfinished.", "properties": {"electron barrier": {"bar": "missed, with an error in a change of substrate of 0.63 eV, against a bar of 0.40 and 1.31 for predicting no change", "least_change_taken_as_resolved": "0.65 eV"}, "hole barrier": {"bar": "missed, with an error in a change of substrate of 0.80 eV, against a bar of 0.40 and 1.71 for predicting no change", "least_change_taken_as_resolved": "0.8 eV"}}, "failed": {"a barrier's change between two metals on one substrate": "an error of 0.44 eV, against a bar of 0.40 and 0.38 for predicting no change", "work of separation": "an error in a change of 1.04 J/m², against a bar of 0.45 and 0.54 for predicting no change"}}, "warnings": ["The 4f electrons of Nd are held in the core, as for a trivalent atom, by pslibrary's PAW files with an added f projector that was set by agreement with VASP.", "Nothing tests how far the two crystals would react in time, or whether this interface could be grown. Other faces, endings or oxygen contents can give very different values."], "caution": "Some of these results are doubtful; see the notes after them.", "substrate": {"formula": "Ba2CaWO6", "space_group": "I4/m", "lattice_lengths_A": [5.925, 5.925, 8.382], "face": "(110)", "cells_in_the_ending": 1, "outer_planes_before_relaxing": "CaWO₄, Ba₂O at 2.1 Å, O at 2.3 Å", "on_the_relaxed_bare_face": "each element's outermost atom lies at a depth of 0.0 Å for Ca, 0.1 Å for O, 0.4 Å for W and 2.2 Å for Ba", "hse06_gap_eV": 4.25, "r2scan_rvv10_gap_without_spin_orbit_coupling_eV": 3.27, "spin_orbit_coupling_included": true, "bare_ionisation_energy_eV": 6.36, "bare_electron_affinity_eV": 2.12}, "film": {"formula": "NdSe", "space_group": "Fm-3m", "lattice_lengths_A": [5.956, 5.956, 5.956], "face": "(100)", "cells_in_the_ending": 1, "outer_planes_before_relaxing": "NdSe, NdSe at 3.0 Å", "on_the_relaxed_bare_face": "each element's outermost atom lies at a depth of 0.0 Å for Se and 0.4 Å for Nd", "note": "The lattice lengths are the unstrained crystal's, and the bare levels the strained film's.", "bare_work_function_eV": 2.52}, "fit": "2 cells of NdSe(100) on 1 of Ba₂CaWO₆(110), with [010] along [1-11], in 35.1 Å² and 66 atoms; the film is strained by −0.5% and −0.5% in the plane and +0.3% along its normal", "values": {"electron_barrier_eV": 0.13, "hole_barrier_eV": 4.12, "work_of_separation_J_per_m2": 1.53, "shortest_distance_across_A": 2.55, "interface_dipole_eV": 0.28}, "standard_errors": {"electron_barrier_eV": 0.2, "hole_barrier_eV": 0.2, "interface_dipole_eV": 0.2}, "definitions": {"electron_barrier_eV": "The substrate's conduction edge less the Fermi level.", "hole_barrier_eV": "The Fermi level less the substrate's valence edge.", "work_of_separation_J_per_m2": "The energy to part the interface into two relaxed slabs, with the film still strained.", "shortest_distance_across_A": "The shortest distance between an atom of the substrate and one of the film.", "interface_dipole_eV": "How far joining raises the film's levels against the substrate's, from where a common vacuum level puts them.", "standard_errors": "Rough allowances for tied endings, a field in a slab, charge in r²SCAN's bands or a semimetal's gap on the k-mesh. They aren't statistical, and leave out the method's own error."}, "search": ["the learned potential PET-MAD, with D3's dispersion, relaxed 32 placings of 2 pairs of endings, and has a work of separation of 1.90 J/m² for this one", "Ba₂CaWO₆ ends, before relaxing and in one cell of its face, in CaWO₄, Ba₂O at 2.1 Å, O at 2.3 Å", "NdSe ends, before relaxing and in one cell of its face, in NdSe, NdSe at 3.0 Å", "the potential has no spin, and was given La in place of Nd"], "other_endings": ["in the same DFT with Ba₂CaWO₆ ending in Ba₂O, O at 0.3 Å, CaWO₄ at 2.3 Å, which ranks 0.08 J/m² behind: electron barrier 0.16 eV, hole barrier 4.08 eV, dipole +1.32 eV and work of separation 1.46 J/m², with a bare ionisation energy of 5.29 eV for Ba₂CaWO₆ and Nd–O nearest across (its joined cell's furthest atom, of Ba, moved 0.31 Å; less sure, for charge in r²SCAN's own bands)"], "bonding": "shortest distance across 2.55 Å (Nd–O, the film's atom first); contacts within 1.17 times their covalent radii and 0.7 Å of both atoms' shortest: Nd–O 22.8 per nm² at 2.55–2.57 Å, Se–W 2.8 per nm² at 2.66 Å, Se–Ca 2.8 per nm² at 2.90 Å", "structure": {"cell_A": [[5.926, 0.0, 0.0], [-0.002, 5.926, 0.0], [0.0, 0.0, 44.8]], "symbols": "O Ba Ba O O Ca W O O O O Ba Ba O O Ca W O O O O Ba Ba O O Ca W O O O O Ba Ba O O Ca W O O O O Ba Ba O O Ca W O O O Nd Se Nd Se Nd Se Nd Se Nd Se Nd Se Nd Se Nd Se", "substrate_atoms": 50, "positions_from_the_learned_potential_A": [[5.61, 5.6, 6.9], [3.12, 5.89, 7.24], [5.89, 3.13, 7.24], [3.06, 3.05, 7.26], [1.6, 1.62, 9.07], [0.02, 0.02, 9.13], [2.96, 2.96, 9.17], [4.31, 1.59, 9.18], [1.61, 4.33, 9.18], [4.33, 4.31, 9.32], [2.88, 2.88, 11.1], [0.0, 2.97, 11.3], [2.97, 0.0, 11.3], [0.05, 0.05, 11.45], [4.57, 4.57, 13.31], [2.96, 2.96, 13.37], [-0.0, 5.93, 13.37], [1.36, 4.57, 13.37], [4.57, 1.36, 13.37], [1.36, 1.36, 13.42], [5.89, 5.89, 15.29], [2.96, 5.93, 15.46], [-0.0, 2.96, 15.46], [3.0, 3.0, 15.64], [1.6, 1.6, 17.5], [-0.0, 5.93, 17.56], [2.96, 2.96, 17.56], [4.32, 1.6, 17.56], [1.6, 4.32, 17.56], [4.32, 4.32, 17.61], [2.92, 2.92, 19.48], [-0.0, 2.96, 19.65], [2.96, 5.93, 19.65], [0.04, 0.04, 19.83], [4.56, 4.57, 21.76], [2.96, 2.96, 21.73], [0.0, 0.0, 21.72], [1.36, 4.56, 21.8], [4.57, 1.36, 21.79], [1.36, 1.36, 21.83], [5.9, 5.9, 23.67], [2.97, 5.92, 23.74], [0.01, 2.96, 23.74], [2.97, 2.97, 24.09], [1.59, 1.55, 26.11], [0.01, 5.92, 25.84], [2.97, 2.95, 26.01], [4.36, 1.55, 26.14], [1.58, 4.36, 26.11], [4.38, 4.33, 26.14], [0.02, 5.92, 37.57], [0.02, 2.96, 37.9], [0.02, 2.95, 34.7], [0.02, 5.91, 34.65], [0.02, 5.92, 31.68], [0.02, 2.95, 31.52], [0.04, 2.95, 27.71], [0.02, 5.91, 28.72], [2.98, 2.96, 37.57], [2.98, 5.92, 37.9], [2.99, 5.91, 34.7], [2.99, 2.95, 34.65], [2.98, 2.95, 31.67], [2.98, 5.91, 31.52], [2.98, 5.9, 27.72], [2.99, 2.94, 28.69]], "relaxed_positions_A": [[5.61, 5.6, 6.9], [3.12, 5.89, 7.24], [5.89, 3.13, 7.24], [3.06, 3.05, 7.26], [1.6, 1.62, 9.07], [0.02, 0.02, 9.13], [2.96, 2.96, 9.17], [4.31, 1.59, 9.18], [1.61, 4.33, 9.18], [4.33, 4.31, 9.32], [2.88, 2.88, 11.1], [0.0, 2.97, 11.3], [2.97, 0.0, 11.3], [0.05, 0.05, 11.45], [4.57, 4.57, 13.31], [2.96, 2.96, 13.37], [-0.0, 5.93, 13.37], [1.36, 4.57, 13.37], [4.57, 1.36, 13.37], [1.36, 1.36, 13.42], [5.89, 5.89, 15.29], [2.96, 5.93, 15.46], [-0.0, 2.96, 15.46], [3.0, 3.0, 15.64], [1.6, 1.6, 17.5], [-0.0, 5.93, 17.56], [2.96, 2.96, 17.56], [4.32, 1.6, 17.56], [1.6, 4.32, 17.56], [4.32, 4.32, 17.61], [2.92, 2.92, 19.48], [-0.0, 2.96, 19.65], [2.96, 5.93, 19.65], [0.04, 0.04, 19.83], [4.56, 4.56, 21.73], [2.96, 2.96, 21.77], [0.0, 0.0, 21.73], [1.37, 4.56, 21.78], [4.56, 1.37, 21.78], [1.37, 1.37, 21.82], [5.89, 5.9, 23.68], [2.97, 5.93, 23.73], [-0.0, 2.97, 23.73], [2.98, 2.97, 24.15], [1.57, 1.54, 26.13], [0.01, 5.92, 25.84], [2.98, 2.96, 26.09], [4.39, 1.54, 26.15], [1.58, 4.38, 26.13], [4.41, 4.35, 26.16], [0.01, 5.92, 37.48], [0.02, 2.96, 37.81], [0.02, 2.95, 34.61], [0.02, 5.91, 34.57], [0.02, 5.91, 31.66], [0.02, 2.95, 31.52], [0.04, 2.95, 27.6], [0.03, 5.91, 28.75], [2.98, 2.96, 37.48], [2.98, 5.92, 37.81], [2.98, 5.91, 34.61], [2.98, 2.95, 34.57], [2.98, 2.95, 31.67], [2.98, 5.91, 31.52], [2.99, 5.9, 27.6], [2.98, 2.95, 28.74]], "largest_force_eV_per_A": 0.065}, "notes_on_the_results": {"known_limit": "Against measurements of liquid metals on crystals with a gap, this method's works of separation did worse than predicting no change. They are those of ideal, clean faces, and can be many times the measured ones, above all on diamond, SiC and nitrides. Our DFT code often warns that a k-mesh, which is shifted off Γ, lacks the crystal's symmetry. For 107 bulk crystals with that warning, the HSE06 gaps were within 0.1 eV of VASP's. Its effect on the slabs is untested. ", "warnings": ["The Fermi level has reached r²SCAN's own conduction band, whose carriers hold it back, so the barriers are less sure. The edges are read just behind the relaxed atoms."]}, "run_times": ["structure search with the learned potential PET-MAD and D3 (66 atoms): 205 s on 16 vCPUs (AMD EPYC).", "r²SCAN+rVV10 potentials and edges of a bulk crystal in our DFT code (10 atoms): 16 s on 16 vCPUs (Intel Xeon).", "HSE06 band edges of a bulk crystal in our DFT code (10 atoms): 11 s on 16 vCPUs (AMD EPYC).", "r²SCAN+rVV10 relaxation of a slab in our DFT code, 5 runs (16 to 66 atoms): 47 to 447 s each on 16 vCPUs (Intel Xeon).", "r²SCAN+rVV10 single point of a slab in our DFT code, 5 runs (16 to 66 atoms): 13 to 355 s each on 16 vCPUs (AMD EPYC, Intel Xeon)."]}